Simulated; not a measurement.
{"series": "Ir clusters on bare α-MoO₃(010)", "what_changes": "the number of atoms", "about": "These values are gathered from the members' own records, and the series may have further members that aren't given here. A pair of members is compared in the methods that have both. The methods disagree on it if two put it in opposite orders, each by more than any stated margin, and it's otherwise too close to tell if one is within that margin. Signs are counted likewise. A percentage is null where the mean size is within the margin. Agreement between methods doesn't show that they're right.", "quantities": [{"quantity": "heaped less flat, for the whole cluster (positive if flat is lower), in eV", "methods_and_checks": ["Slab DFT in our DFT code, on the lowest flat and heaped clusters that a search with learned potentials and DFT found. Each semilocal method relaxed those, and any hybrid's or VASP's values are single points. A positive binding is a gain. One that breaks or much stretches a bond of the slab counts as reacted, and is used only where no other was found, or where most clusters react. A cluster is heaped if an atom sits on top of others, or stands over 1.2 Å above one and clearly further from the slab, so an upright one counts. Any other is called flat, and can be tilted, puckered or even three-dimensional. Either may be a saddle. This method missed our own marks against measurements. In r²SCAN+rVV10, dimers' binding on metals had a median error of 47% (0.09 eV; always guessing the measured median gives 34%), too strong in 6 of 14, with the right sign in 10 of 11 changes over 0.1 eV. Lone atoms' binding, nearly all on metals, had a median error of 26% (0.53 eV; always guessing the measured median gives 15%), too strong in 21 of 26, with the right sign in 48 of 62 changes over 0.1 eV. Whether the flat cluster of six is the lower gave the observed wetting in 50 of 59 pairs, and wrongly said 'wets' in 9 and 'does not wet' in 0, while guessing that metals alone are wetted gets 50. No nitride, silica or passivated face was among these. The search can miss a form's lowest cluster, and the slab, its mesh or a sheet's cell can be too small. A search of twice the effort from another seed, on 25 random pairs whose surface mostly stays intact, ended over 0.1 eV lower for 8 of 129 structures and as much higher for 1 (by at most 1.2 eV, or 11% of that one's binding against free atoms). It found 6 forms that the first hadn't, and missed 3. With a denser mesh (and a metal one layer thicker) or a wider sheet, the binding per atom of 12 clusters of four against free atoms moved by at most 0.09 eV (2%). Heaped less flat moved by at most 0.11 eV (10% of its mean size), but for one case whose new search missed the lowest heap, by 2.0 eV."], "members": [{"member": "2 atoms", "note": "Its own record lists doubts.", "r²SCAN+rVV10": 1.88, "PBEsol": 1.88, "rev-vdW-DF2": 1.8, "HSE06+D3(BJ)": 1.97}, {"member": "3 atoms", "note": "Its own record lists doubts.", "r²SCAN+rVV10": 0.88, "PBEsol": 1.12, "rev-vdW-DF2": 1.13}, {"member": "4 atoms", "note": "A reacted structure lies 0.5 eV lower in r²SCAN+rVV10. Its own record lists doubts.", "r²SCAN+rVV10": 0.01, "PBEsol": 0.27, "rev-vdW-DF2": 0.38, "HSE06+D3(BJ)": 0.04}, {"member": "5 atoms", "note": "Its flat form's atoms differ in height by 0.9 Å, so that form isn't a level layer. Its own record lists doubts.", "r²SCAN+rVV10": -0.79, "PBEsol": -0.66, "rev-vdW-DF2": -0.84}, {"member": "6 atoms", "note": "Its flat form's atoms differ in height by 1.0 Å, so that form isn't a level layer. Its own record lists doubts.", "r²SCAN+rVV10": -0.09, "PBEsol": -0.01, "rev-vdW-DF2": -0.3, "HSE06+D3(BJ)": 0.1}], "agreement": {"margin": 0.05, "all methods": {"on_each_member's_sign": {"agree": 3, "disagree": 1, "too_close_to_tell": 1}, "on_each_pair's_order": {"agree": 9, "disagree": 1}}, "PBEsol against r²SCAN+rVV10": {"on_each_member's_sign": {"agree": 3, "disagree": 0, "too_close_to_tell": 2}, "on_each_pair's_order": {"agree": 10, "disagree": 0}, "mean_difference": 0.142, "mean_absolute_difference_as_percent_of_the_mean_size": 19.5, "mean_absolute_difference_in_changes_between_members_as_percent_of_their_mean_size": 10.8}, "rev-vdW-DF2 against r²SCAN+rVV10": {"on_each_member's_sign": {"agree": 4, "disagree": 0, "too_close_to_tell": 1}, "on_each_pair's_order": {"agree": 10, "disagree": 0}, "mean_difference": 0.056, "mean_absolute_difference_as_percent_of_the_mean_size": 26.3, "mean_absolute_difference_in_changes_between_members_as_percent_of_their_mean_size": 23.6}, "HSE06+D3(BJ) against r²SCAN+rVV10": {"on_each_member's_sign": {"agree": 1, "disagree": 1, "too_close_to_tell": 1}, "on_each_pair's_order": {"agree": 2, "disagree": 1}, "mean_difference": 0.103, "mean_absolute_difference_as_percent_of_the_mean_size": 15.7, "mean_absolute_difference_in_changes_between_members_as_percent_of_their_mean_size": 8.1}}}, {"quantity": "binding of the last atom, against a lone adatom, in eV", "methods_and_checks": ["Slab DFT in our DFT code, on the lowest flat and heaped clusters that a search with learned potentials and DFT found. Each semilocal method relaxed those, and any hybrid's or VASP's values are single points. A positive binding is a gain. One that breaks or much stretches a bond of the slab counts as reacted, and is used only where no other was found, or where most clusters react. A cluster is heaped if an atom sits on top of others, or stands over 1.2 Å above one and clearly further from the slab, so an upright one counts. Any other is called flat, and can be tilted, puckered or even three-dimensional. Either may be a saddle. This method missed our own marks against measurements. In r²SCAN+rVV10, dimers' binding on metals had a median error of 47% (0.09 eV; always guessing the measured median gives 34%), too strong in 6 of 14, with the right sign in 10 of 11 changes over 0.1 eV. Lone atoms' binding, nearly all on metals, had a median error of 26% (0.53 eV; always guessing the measured median gives 15%), too strong in 21 of 26, with the right sign in 48 of 62 changes over 0.1 eV. Whether the flat cluster of six is the lower gave the observed wetting in 50 of 59 pairs, and wrongly said 'wets' in 9 and 'does not wet' in 0, while guessing that metals alone are wetted gets 50. No nitride, silica or passivated face was among these. The search can miss a form's lowest cluster, and the slab, its mesh or a sheet's cell can be too small. A search of twice the effort from another seed, on 25 random pairs whose surface mostly stays intact, ended over 0.1 eV lower for 8 of 129 structures and as much higher for 1 (by at most 1.2 eV, or 11% of that one's binding against free atoms). It found 6 forms that the first hadn't, and missed 3. With a denser mesh (and a metal one layer thicker) or a wider sheet, the binding per atom of 12 clusters of four against free atoms moved by at most 0.09 eV (2%). Heaped less flat moved by at most 0.11 eV (10% of its mean size), but for one case whose new search missed the lowest heap, by 2.0 eV."], "members": [{"member": "2 atoms", "note": "Its own record lists doubts.", "r²SCAN+rVV10": 0.62, "PBEsol": 0.87, "rev-vdW-DF2": 0.72, "HSE06+D3(BJ)": 0.18}, {"member": "3 atoms", "note": "Its own record lists doubts.", "r²SCAN+rVV10": 0.66, "PBEsol": 0.67, "rev-vdW-DF2": 0.7}, {"member": "4 atoms", "note": "A reacted structure lies 0.5 eV lower in r²SCAN+rVV10. Its own record lists doubts.", "r²SCAN+rVV10": 0.7, "PBEsol": 0.99, "rev-vdW-DF2": 0.88}, {"member": "5 atoms", "note": "Its flat form's atoms differ in height by 0.9 Å, so that form isn't a level layer. Its own record lists doubts.", "r²SCAN+rVV10": 1.74, "PBEsol": 1.41, "rev-vdW-DF2": 1.47}, {"member": "6 atoms", "note": "Its flat form's atoms differ in height by 1.0 Å, so that form isn't a level layer. Its own record lists doubts.", "r²SCAN+rVV10": 0.78, "PBEsol": 0.85, "rev-vdW-DF2": 1.04}], "agreement": {"margin": 0.05, "all methods": {"on_each_member's_sign": {"agree": 5, "disagree": 0}, "on_each_pair's_order": {"agree": 6, "disagree": 1, "too_close_to_tell": 3}}, "PBEsol against r²SCAN+rVV10": {"on_each_member's_sign": {"agree": 5, "disagree": 0}, "on_each_pair's_order": {"agree": 6, "disagree": 1, "too_close_to_tell": 3}, "mean_difference": 0.058, "mean_absolute_difference_as_percent_of_the_mean_size": 21.1, "mean_absolute_difference_in_changes_between_members_as_percent_of_their_mean_size": 62.7}, "rev-vdW-DF2 against r²SCAN+rVV10": {"on_each_member's_sign": {"agree": 5, "disagree": 0}, "on_each_pair's_order": {"agree": 8, "disagree": 0, "too_close_to_tell": 2}, "mean_difference": 0.062, "mean_absolute_difference_as_percent_of_the_mean_size": 18.9, "mean_absolute_difference_in_changes_between_members_as_percent_of_their_mean_size": 50.8}}}, {"quantity": "energy per atom over the bulk metal, in eV", "methods_and_checks": ["Slab DFT in our DFT code, on the lowest flat and heaped clusters that a search with learned potentials and DFT found. Each semilocal method relaxed those, and any hybrid's or VASP's values are single points. A positive binding is a gain. One that breaks or much stretches a bond of the slab counts as reacted, and is used only where no other was found, or where most clusters react. A cluster is heaped if an atom sits on top of others, or stands over 1.2 Å above one and clearly further from the slab, so an upright one counts. Any other is called flat, and can be tilted, puckered or even three-dimensional. Either may be a saddle. This method missed our own marks against measurements. In r²SCAN+rVV10, dimers' binding on metals had a median error of 47% (0.09 eV; always guessing the measured median gives 34%), too strong in 6 of 14, with the right sign in 10 of 11 changes over 0.1 eV. Lone atoms' binding, nearly all on metals, had a median error of 26% (0.53 eV; always guessing the measured median gives 15%), too strong in 21 of 26, with the right sign in 48 of 62 changes over 0.1 eV. Whether the flat cluster of six is the lower gave the observed wetting in 50 of 59 pairs, and wrongly said 'wets' in 9 and 'does not wet' in 0, while guessing that metals alone are wetted gets 50. No nitride, silica or passivated face was among these. The search can miss a form's lowest cluster, and the slab, its mesh or a sheet's cell can be too small. A search of twice the effort from another seed, on 25 random pairs whose surface mostly stays intact, ended over 0.1 eV lower for 8 of 129 structures and as much higher for 1 (by at most 1.2 eV, or 11% of that one's binding against free atoms). It found 6 forms that the first hadn't, and missed 3. With a denser mesh (and a metal one layer thicker) or a wider sheet, the binding per atom of 12 clusters of four against free atoms moved by at most 0.09 eV (2%). Heaped less flat moved by at most 0.11 eV (10% of its mean size), but for one case whose new search missed the lowest heap, by 2.0 eV."], "members": [{"member": "2 atoms", "note": "Its own record lists doubts.", "r²SCAN+rVV10": 2.97, "PBEsol": 2.85, "rev-vdW-DF2": 2.8}, {"member": "3 atoms", "note": "Its own record lists doubts.", "r²SCAN+rVV10": 2.85, "PBEsol": 2.78, "rev-vdW-DF2": 2.69}, {"member": "4 atoms", "note": "A reacted structure lies 0.5 eV lower in r²SCAN+rVV10. Its own record lists doubts.", "r²SCAN+rVV10": 2.79, "PBEsol": 2.66, "rev-vdW-DF2": 2.59}, {"member": "5 atoms", "note": "Its flat form's atoms differ in height by 0.9 Å, so that form isn't a level layer. Its own record lists doubts.", "r²SCAN+rVV10": 2.54, "PBEsol": 2.5, "rev-vdW-DF2": 2.41}, {"member": "6 atoms", "note": "Its flat form's atoms differ in height by 1.0 Å, so that form isn't a level layer. Its own record lists doubts.", "r²SCAN+rVV10": 2.53, "PBEsol": 2.49, "rev-vdW-DF2": 2.36}], "agreement": {"margin": 0.04, "all methods": {"on_each_member's_sign": {"agree": 5, "disagree": 0}, "on_each_pair's_order": {"agree": 9, "disagree": 0, "too_close_to_tell": 1}}, "PBEsol against r²SCAN+rVV10": {"on_each_member's_sign": {"agree": 5, "disagree": 0}, "on_each_pair's_order": {"agree": 9, "disagree": 0, "too_close_to_tell": 1}, "mean_difference": -0.08, "mean_absolute_difference_as_percent_of_the_mean_size": 2.9, "mean_absolute_difference_in_changes_between_members_as_percent_of_their_mean_size": 21.8}, "rev-vdW-DF2 against r²SCAN+rVV10": {"on_each_member's_sign": {"agree": 5, "disagree": 0}, "on_each_pair's_order": {"agree": 9, "disagree": 0, "too_close_to_tell": 1}, "mean_difference": -0.166, "mean_absolute_difference_as_percent_of_the_mean_size": 6.1, "mean_absolute_difference_in_changes_between_members_as_percent_of_their_mean_size": 12.6}}}]}